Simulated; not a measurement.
{"reaction": "Ni(CH2CHCH2)2 + SiH2Cl2 → Ni(CH2CHCH2)Cl + SiH2ClCH2CHCH2", "what": "Exchange of ligands in the gas: CH2CHCH2 on Ni changes places with Cl on the Si of SiH2Cl2.", "abbreviations": {"CH2CHCH2": "allyl"}, "about": "One reaction of two uncharged molecules in the gas. The first is a precursor for atomic layer or chemical vapour deposition, a fragment of one or the product of its earlier exchanges, and the other a co-reactant, etchant, by-product or radical that it may meet. Such reactions run where doses overlap, and are only analogues of those on a surface. The reaction was listed by rule, so the same pair may react faster in another way, and its molecules may never have been made. Each is taken as a monomer, though some, such as BH3 and many of Al's, dimerise. Formulas show which atoms are joined, and no multiple bonds.", "method": {"program": "PySCF 2.15.1, in Gaussian basis sets with density fitting. Elements beyond Kr have scalar-relativistic core potentials, and lighter ones no relativity.", "search": "The learned potential OrbMol-v2 searched each molecule's shapes, conformers and spins. It sought the path from random guesses with the bonds half made, and by drawing the free molecules together, and followed each saddle down on both sides. Isomers of one complex are taken to interconvert freely.", "structures": "The lowest few forms of each molecule and the lowest path's saddles were relaxed in ωB97X-D3(BJ), in def2-TZVP with def2-SVP on C and H. So were that path's intermediates, and the reactants' complex and the deepest one where the potential binds them by over 34 kJ/mol, in one whole spin. That functional also gave the harmonic vibrations (by finite differences), the dipoles, the Mayer bond orders and the Hirshfeld charges, whose free atoms are spherical, spin-restricted Hartree–Fock ones.", "energies": "Single points on those structures in def2-TZVPD, with no counterpoise correction. ωB97M-V is the main method, and each molecule has the spin that is lowest in it. Open shells are unrestricted, and so is a singlet saddle, pair's complex or molecule with a partly filled d shell, where ωB97X-D3(BJ) finds that lower. Those states were tested for stability only in that functional, from which the others start. The d⁰ molecules of Cr, Ru and Os were tested too, unless a doubt says otherwise, but are taken as open shells only where all four functionals prefer that by 8 kJ/mol or more, since exact exchange favours it. Other singlet molecules are restricted and untested. r²SCAN has no exact exchange, and usually puts barriers too low. Spin–orbit coupling is left out, but for the levels of free O, OH and halogen atoms, which are from separate first-order PBE0 runs in our DFT code.", "CCSD(T)": "On restricted Hartree–Fock orbitals with a frozen core, in def2-TZVPP, plus MP2's change on going to def2-QZVPP. It isn't extrapolated to a complete basis. Transition metals' outer s and p shells, and the d shells of Ga to Br and In to I, are correlated in these valence bases with no counterpoise correction, which overbinds their saddles and complexes (by up to 26 kJ/mol, or 39%, in a few tests in MP2).", "thermal_terms": "Ideal gases at 1 bar, of rigid rotors with unscaled harmonic vibrations, each in one conformer. The entropy of modes under about 100 cm⁻¹ is damped by Grimme's formula. All the methods share these terms.", "rates": "Transition-state theory from the free reactants over each saddle, with Eckart's tunnelling. That is in series with their meeting, as hard spheres 5 Å across, and with the products' parting, by detailed balance with such a meeting (or for a single product, with its falling apart at kT/h). They're forward rates, in the limit of high pressure, with any complex in a steady state. An error of 10 kJ/mol changes one eightfold at 300 °C. The shared entropies' error can be tenfold too, and isn't in the spread."}, "known_errors": ["Against measurements on small molecules, ωB97M-V missed three of our five marks. Its reaction enthalpies are off by 7 kJ/mol on average (8%) in 27 cases with no transition metal, which passed, and by 20 (24%) in 14 with one, which missed. Its 16 rates of abstraction are off threefold on average, which passed. Its 12 other rates are off twentyfold, and their changes between like cases by 106%, which missed. The worst are its only two of transition metals: Ti(NMe2)4 with NH3 is ten million times too slow, for no known reason, and Fe(CO)4 with H2, which changes spin, 20,000 times too fast. Its 20 activation energies are off by 7 kJ/mol (42%), which missed. In that order CCSD(T), which lacks that Ti case, is off by 6%, 16%, elevenfold, eightfold and 21%. Four more cases have no calculated rate. Nearly all the rates are of silanes and germanes, and none is of Mo, W, Ru, Rh or Ir, nor of an exchange between centres, a silylation, an addition to an oxo or a transfer of O.", "In 47 random cases with a rate, most of them small, a separate search from other random starts gave one over ten times higher in 1 (2%), by 300,000 times, and over ten times lower in 2.", "DFT refines only the potential's lowest saddle for a stage, unless that fails. "], "molecules": {"Ni(CH2CHCH2)2": {"spin": "singlet", "reacting_bonds": ["Ni–C 1.97 Å, order 0.49; summed over that group's 3 donor atoms, 1.75"], "charges_e": ["Ni +0.10"], "dipole_D": 0.0, "symmetry_number": 2}, "SiH2Cl2": {"spin": "singlet", "reacting_bonds": ["Si–Cl 2.04 Å, order 1.18"], "charges_e": ["Si +0.35"], "dipole_D": 1.23, "symmetry_number": 2}, "Ni(CH2CHCH2)Cl": {"spin": "singlet", "other_spins_over_it_kJ_mol": {"triplet": {"ωB97M-V": 27.1, "PW6B95-D3(BJ)": 28.2, "PBE0-D3(BJ)": 23.6, "r²SCAN-D4": 55.9}}, "reacting_bonds": ["Ni–Cl 2.08 Å, order 0.92"], "charges_e": ["Ni +0.16"], "dipole_D": 5.33, "symmetry_number": 1}, "SiH2ClCH2CHCH2": {"spin": "singlet", "reacting_bonds": ["Si–C 1.87 Å, order 1.05"], "charges_e": ["Si +0.34"], "dipole_D": 1.69, "symmetry_number": 1}}, "reaction_enthalpy_at_298_K_kJ_mol": {"ωB97M-V": 60.7, "PW6B95-D3(BJ)": 63.4, "PBE0-D3(BJ)": 63.1, "r²SCAN-D4": 77.0, "CCSD(T)": 63.0, "range": "16.3 kJ/mol, 25% of their mean size", "signs": "agree"}, "of_which_zero_point_kJ_mol": -1.2, "reaction_entropy_at_298_K_J_mol_K": 47.7, "ωB97M-V_reaction_free_energy_at_1_bar_kJ_mol": {"100 °C": 43.6, "200 °C": 40.0, "300 °C": 36.6, "400 °C": 33.4}, "paths": [{"whole_spin": "singlet", "tries": 280, "path": "The lowest found. A lower one may exist.", "stages": [{"saddle_between": "the reactants' complex and the products' complex, by descents in DFT", "imaginary_mode_cm-1": "50i", "enthalpy_over_the_free_reactants_at_298_K_kJ_mol": {"ωB97M-V": 72.0, "PW6B95-D3(BJ)": 69.9, "PBE0-D3(BJ)": 66.9, "r²SCAN-D4": 48.9, "range": "23.1 kJ/mol, 36% of their mean size", "signs": "agree"}, "of_which_zero_point_kJ_mol": 8.5, "entropy_at_298_K_J_mol_K": -180.1, "parting": ["Ni–C 2.01 Å, order 0.60; summed over that group's 3 donor atoms, 1.52", "Si–Cl 2.50 Å, order 0.44"], "forming": ["Ni–Cl 2.28 Å, order 0.60", "Si–C 2.51 Å, order 0.29"], "other_bonds_between_the_two": ["Ni–Si 2.29 Å, order 0.55"], "charge_on_the_first_reactants_atoms_e": 0.32, "structure_Å": "Ni 0.00 0.00 0.00; C -0.16 1.87 -0.81; H -0.68 1.70 -1.76; H -0.57 2.66 -0.17; C 1.18 1.48 -0.67; H 1.79 1.91 0.12; C 1.57 0.27 -1.28; H 1.13 -0.03 -2.24; H 2.56 -0.15 -1.08; C -0.37 -1.97 0.10; H 0.32 -2.73 -0.27; H -0.81 -2.20 1.08; C -1.24 -1.35 -0.87; H -1.06 -1.50 -1.94; C -2.11 -0.36 -0.46; H -2.67 0.23 -1.19; H -2.44 -0.29 0.58; Cl 1.22 -2.26 2.95; Si 1.56 -0.98 1.36; H 2.39 -1.89 0.51; H 2.49 0.10 1.75; Cl -0.25 0.53 2.21"}], "lowest_complexes_found": [{"what": "the products' complex", "enthalpy_over_the_free_reactants_at_298_K_kJ_mol": {"ωB97M-V": -37.1, "PW6B95-D3(BJ)": -32.3, "PBE0-D3(BJ)": -33.4, "r²SCAN-D4": -29.5, "range": "7.6 kJ/mol, 23% of their mean size", "signs": "agree"}, "entropy_at_298_K_J_mol_K": -159.1, "parting": ["Ni–C 2.11 Å, order 0.49; summed over that group's 3 donor atoms, 0.91", "Si–Cl 3.06 Å, order 0.12"], "forming": ["Ni–Cl 2.19 Å, order 0.76", "Si–C 1.89 Å, order 1.01"], "charge_on_the_first_reactants_atoms_e": 0.28}, {"what": "an intermediate that of the reacting bonds has only the old Ni–C and the new Ni–Cl and the new Si–C, off the path that was found", "enthalpy_over_the_free_reactants_at_298_K_kJ_mol": {"ωB97M-V": 49.7, "PW6B95-D3(BJ)": 47.6, "PBE0-D3(BJ)": 45.4, "r²SCAN-D4": 33.1, "range": "16.6 kJ/mol, 38% of their mean size", "signs": "agree"}, "entropy_at_298_K_J_mol_K": -164.5, "parting": ["Ni–C 2.02 Å, order 0.58; summed over that group's 3 donor atoms, 1.17", "Si–Cl 2.58 Å, order 0.34"], "forming": ["Ni–Cl 2.23 Å, order 0.68", "Si–C 2.35 Å, order 0.43"], "other_bonds_between_the_two": ["Ni–Si 2.25 Å, order 0.56"], "charge_on_the_first_reactants_atoms_e": 0.3}]}], "rates": {"°C": [100, 200, 300, 400], "log10_rate_constant_cm3_per_molecule_and_s": {"ωB97M-V": [-26.0, -23.7, -22.2, -21.1], "PW6B95-D3(BJ)": [-25.6, -23.4, -22.0, -20.9], "PBE0-D3(BJ)": [-25.2, -23.1, -21.7, -20.7], "r²SCAN-D4": [-22.7, -21.1, -20.1, -19.3], "range": [3.3, 2.6, 2.1, 1.8]}, "ωB97M-V_log10_chance_per_collision": [-16.4, -14.2, -12.7, -11.7], "ωB97M-V_limited_at_300_°C_by": "a saddle", "ωB97M-V_tunnelling_factor_at_the_highest_saddle": [1.0, 1.0, 1.0, 1.0]}, "doubts": ["Some of these results are doubtful; see the notes after them."], "notes_on_the_results": {"doubts": ["CCSD(T) is unsure for Ni(CH2CHCH2)2, whose T1 diagnostic is 0.046.", "CCSD(T) is unsure for Ni(CH2CHCH2)Cl, whose T1 diagnostic is 0.064."]}, "run_times": ["search over shapes, conformers and spins, with the learned potential OrbMol-v2, 4 runs (5 to 17 atoms): 13 to 75 s each on 4 vCPUs (AMD EPYC, Intel Xeon).", "ωB97X-D3(BJ) relaxations and vibrations, and single points in four functionals, in PySCF, 3 runs (10 to 17 atoms): 238 to 922 s each on 8 vCPUs (AMD EPYC, Intel Xeon).", "ωB97X-D3(BJ) relaxations and vibrations, and single points in four functionals, in PySCF (5 atoms): 66 s on 4 vCPUs (AMD EPYC).", "search for a reaction's path, with the learned potential OrbMol-v2, 2 runs (22 atoms): 837 to 1,439 s each on 16 vCPUs (AMD EPYC).", "ωB97X-D3(BJ) saddle search and vibrations, and single points in four functionals, in PySCF, 2 runs (22 atoms): 1,816 to 4,888 s each on 16 vCPUs (Intel Xeon).", "ωB97X-D3(BJ) relaxation of a complex, its vibrations, and single points in four functionals, in PySCF, 2 runs (22 atoms): 1,887 to 1,948 s each on 16 vCPUs (AMD EPYC, Intel Xeon).", "CCSD(T) in a triple-zeta basis, and MP2 in that and a quadruple-zeta one, in PySCF (17 atoms): 2,393 s on 32 vCPUs (AMD EPYC).", "CCSD(T) in a triple-zeta basis, and MP2 in that and a quadruple-zeta one, in PySCF (5 atoms): 63 s on 4 vCPUs (AMD EPYC).", "CCSD(T) in a triple-zeta basis, and MP2 in that and a quadruple-zeta one, in PySCF (10 atoms): 734 s on 16 vCPUs (Intel Xeon).", "CCSD(T) in a triple-zeta basis, and MP2 in that and a quadruple-zeta one, in PySCF (12 atoms): 453 s on 8 vCPUs (AMD EPYC)."]}